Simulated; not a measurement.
{"formula": "Ca3Ga2Sb4", "space_group": "C2/c", "property": "orbital make-up of the electronic states", "method": {"name": "r²SCAN+rVV10, with Löwdin's projections of the states", "program": "our DFT code", "known_error": "In our tests on 61 crystals, our DFT code and VASP agreed within 0.05 eV on a centre and 1 point on a share nine times in ten, but another choice of orbitals often changes a share by 10 to 60% of itself, and typically moves a centre by 0.1 eV, or by 0.3 for an early metal's d and 0.7 for a metal's p."}, "notes": ["Our DFT code projects the states on free atoms' orbitals, made orthogonal by Löwdin's method, and our own script averages over energy, so counts and shares are approximate.", "A shell's centre is the mean energy of the middle 80% of its filled states, over all its element's atoms, and its marks are the means around their 10% and 90% points. Its count includes its share of the bonds, so a formally empty shell has one too.", "Energies are from the valence-band top, and states are counted down to −17 eV. A shell may have gaps between its marks, so its centre is a mean and needn't be a level. Weight in a distant band can pull a mark far out, and the centre too.", "The shares of the highest filled and the lowest empty state are means over any states that are degenerate with them. Those within 0.3 eV can differ, since a flatter band nearby can outweigh that state.", "The rest of the states lies in shells that aren't named, such as most elements' outer s, or in no orbital, as between the atoms. Most metals' empty p shells aren't projected on, so their neighbours' counts and shares take in part of that weight.", "The empty d shell of Ca is projected on for the shares, and not for the counts.", "The d shell of Ca is wide enough to take in part of the neighbours' states, so its weight in the filled states can be too high.", "These states are calculated without spin–orbit coupling, which would split Sb 5p, and could mix or swap the make-up of the band edges."], "caution": "The crystal's structure or ground state is in some doubt; see the notes after the results.", "structure": {"cell": {"a": 13.793, "b": 10.896, "c": 7.017, "beta": 92.96}, "sites": [["Ca", "4e", 0, 0.1046, 0.25], ["Ca", "8f", 0.1231, 0.3779, 0.9978], ["Ga", "8f", 0.2039, 0.1184, 0.5896], ["Sb", "8f", 0.1107, 0.3295, 0.4874], ["Sb", "8f", 0.1492, 0.0939, 0.9403]], "relaxed_in": "r²SCAN+rVV10", "starting_structure": "a guess, made by putting other elements into another crystal's structure, and relaxing or resizing it with learned potentials"}, "values": {"filled_shells": {"Ga 4s": {"electrons_per_atom": 1.1, "centre_eV": -7.65, "lower_mark_eV": -11.2, "upper_mark_eV": -4.7}, "Ga 4p": {"electrons_per_atom": 2.1, "centre_eV": null, "lower_mark_eV": null, "upper_mark_eV": -2.0}, "Sb 5s": {"electrons_per_atom": 1.6, "centre_eV": -9.58, "lower_mark_eV": -11.1, "upper_mark_eV": -5.5}, "Sb 5p": {"electrons_per_atom": 4.2, "centre_eV": -2.67, "lower_mark_eV": -5.3, "upper_mark_eV": -1.3}}, "shares_within_0.3_eV_of_the_valence_band_top_percent": {"Sb 5p": 86, "Ca 3d": 6, "Ga 4p": 3, "Sb 5s": 1, "the rest": 3}, "shares_within_0.3_eV_of_the_conduction_band_bottom_percent": {"Sb 5p": 27, "Ga 4s": 27, "Ca 3d": 25, "Ga 4p": 7, "Sb 5s": 2, "the rest": 12}, "shares_of_the_highest_filled_state_percent": {"Sb 5p": 88, "Ca 3d": 3, "Ga 4p": 3, "Ga 4s": 2, "the rest": 3}, "shares_of_the_lowest_empty_state_percent": {"Ga 4s": 27, "Ca 3d": 24, "Sb 5p": 19, "Ga 4p": 7, "Sb 5s": 4, "the rest": 21}}, "ground_state": {"method": "r²SCAN+rVV10", "program": "our DFT code", "energy_above_hull_meV_per_atom": 50, "magnetic_order": "none"}, "notes_on_the_results": {"notes": ["Part of Ga 4p lies far down, among the s bands, which pull its lower mark down to −10.0 eV, and can pull its centre too, which comes out at −4.90 eV, so neither is given as a value.", "The remaining notes are on the crystal's structure and ground state.", "In r²SCAN+rVV10, a gap as narrow as this crystal's is often half the real one, or less."]}, "run_times": {"this_property": ["Our DFT code, r²SCAN+rVV10 single point with density of states, 2 runs (18 atoms, 4×4×4 k-mesh, 392-point k-mesh for the density of states): 66 to 74 s each on 16 vCPUs (AMD EPYC).", "Of these, the runs added for the analysis of the shells (methods run: r²SCAN+rVV10) used 18 vCPU-minutes.", "Of these, the runs added for the analysis of the band edges (methods run: r²SCAN+rVV10) used 20 vCPU-minutes.", "A calculation may also rest on runs that weren't added for it."]}}